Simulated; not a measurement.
{"series": "Adsorption of H2S on amorphous Al₂O₃", "what_changes": "how the surface is ended", "about": "These values are gathered from the members' own records, and the series may have further members that aren't given here. A pair of members is compared in the methods that have both. The methods disagree on it if two put it in opposite orders, each by more than any stated margin, and it's otherwise too close to tell if one is within that margin. Signs are counted likewise. A percentage is null where the mean size is within the margin. Agreement between methods doesn't show that they're right.", "quantities": [{"quantity": "adsorption energy, in eV", "methods_and_checks": ["Plane-wave PAW DFT, with one adsorbate in a periodic slab's cell. A learned potential proposed the poses, r²SCAN+rVV10 relaxed the best, and the other functionals took its lowest structure, which they relaxed again on metals and left as it was elsewhere, so another form may be lower in them. Each value is for the lowest structure found in which the adsorbate stays whole, counted from the clean slab and the free adsorbate, and is negative for binding. A member that reacted in every start, or in effect in its lowest structure, is missing. Reactions weren't searched for and no barrier was calculated, so a member with no remark on a lower product may be only metastable too. Members can also differ in their cell, as each one's coverage shows, and unlike surfaces in their slab's thickness and in how fully they're ended."], "members": [{"member": "bare amorphous Al₂O₃", "note": "0.9 per nm²; S bonded to the surface's Al at 2.48 Å, hydrogen-bonded; the search also met a lower product of a reaction, at -1.78 eV in r²SCAN+rVV10; its class is unchecked against measurements. ", "rev-vdW-DF2": -0.81, "RPBE-D3": -0.81, "HSE06-D3": -0.9, "ωB97M-V": -0.8}, {"member": "amorphous Al₂O₃ with 7.2 F per nm²", "note": "0.9 per nm²; S bonded to the surface's Al at 2.50 Å, hydrogen-bonded, with 1 Al–F bond of the slab opened; counted from a metastable form of the clean slab; its class is unchecked against measurements", "r²SCAN+rVV10": -0.9, "rev-vdW-DF2": -0.86, "RPBE-D3": -0.89, "HSE06-D3": -0.94, "ωB97M-V": -0.86}, {"member": "amorphous Al₂O₃ with 7.2 OH per nm²", "note": "0.9 per nm²; hydrogen-bonded; counted from a metastable form of the clean slab; its class is unchecked against measurements", "r²SCAN+rVV10": -0.62, "rev-vdW-DF2": -0.59, "RPBE-D3": -0.6, "HSE06-D3": -0.65, "ωB97M-V": -0.53}]}]}